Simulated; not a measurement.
{"series": "Ni clusters on Mo(110)", "what_changes": "the number of atoms", "about": "These values are gathered from the members' own records, and the series may have further members that aren't given here. A pair of members is compared in the methods that have both. The methods disagree on it if two put it in opposite orders, each by more than any stated margin, and it's otherwise too close to tell if one is within that margin. Signs are counted likewise. A percentage is null where the mean size is within the margin. Agreement between methods doesn't show that they're right.", "quantities": [{"quantity": "binding of the last atom, against a lone adatom, in eV", "methods_and_checks": ["Slab DFT in our DFT code, on the lowest flat and heaped clusters that a search with learned potentials and DFT found. Each semilocal method relaxed those, and any hybrid's or VASP's values are single points. A positive binding is a gain. One that breaks or much stretches a bond of the slab counts as reacted, and is used only where no other was found, or where most clusters react. A cluster is heaped if an atom sits on top of others, or stands over 1.2 Å above one and clearly further from the slab, so an upright one counts. Any other is called flat, and can be tilted, puckered or even three-dimensional. Either may be a saddle. This method missed our own marks against measurements. In r²SCAN+rVV10, dimers' binding on metals had a median error of 47% (0.09 eV; always guessing the measured median gives 34%), too strong in 6 of 14, with the right sign in 10 of 11 changes over 0.1 eV. Lone atoms' binding, nearly all on metals, had a median error of 26% (0.53 eV; always guessing the measured median gives 15%), too strong in 21 of 26, with the right sign in 48 of 62 changes over 0.1 eV. Whether the flat cluster of six is the lower gave the observed wetting in 50 of 59 pairs, and wrongly said 'wets' in 9 and 'does not wet' in 0, while guessing that metals alone are wetted gets 50. No nitride, silica or passivated face was among these. The search can miss a form's lowest cluster, and the slab, its mesh or a sheet's cell can be too small. A search of twice the effort from another seed, on 25 random pairs whose surface mostly stays intact, ended over 0.1 eV lower for 8 of 129 structures and as much higher for 1 (by at most 1.2 eV, or 11% of that one's binding against free atoms). It found 6 forms that the first hadn't, and missed 3. With a denser mesh (and a metal one layer thicker) or a wider sheet, the binding per atom of 12 clusters of four against free atoms moved by at most 0.09 eV (2%). Heaped less flat moved by at most 0.11 eV (10% of its mean size), but for one case whose new search missed the lowest heap, by 2.0 eV."], "members": [{"member": "2 atoms", "r²SCAN+rVV10": 0.28, "RPBE": 0.19}, {"member": "3 atoms", "r²SCAN+rVV10": 0.36, "RPBE": 0.25}, {"member": "4 atoms", "r²SCAN+rVV10": 0.35, "RPBE": 0.26}, {"member": "5 atoms", "r²SCAN+rVV10": 0.35, "RPBE": 0.17}, {"member": "6 atoms", "r²SCAN+rVV10": 0.53, "RPBE": 0.36}], "agreement": {"margin": 0.05, "RPBE against r²SCAN+rVV10": {"on_each_member's_sign": {"agree": 5, "disagree": 0}, "on_each_pair's_order": {"agree": 6, "disagree": 0, "too_close_to_tell": 4}, "mean_difference": -0.128, "mean_absolute_difference_as_percent_of_the_mean_size": 34.2, "mean_absolute_difference_in_changes_between_members_as_percent_of_their_mean_size": 51.0}}}, {"quantity": "energy per atom over the bulk metal, in eV", "methods_and_checks": ["Slab DFT in our DFT code, on the lowest flat and heaped clusters that a search with learned potentials and DFT found. Each semilocal method relaxed those, and any hybrid's or VASP's values are single points. A positive binding is a gain. One that breaks or much stretches a bond of the slab counts as reacted, and is used only where no other was found, or where most clusters react. A cluster is heaped if an atom sits on top of others, or stands over 1.2 Å above one and clearly further from the slab, so an upright one counts. Any other is called flat, and can be tilted, puckered or even three-dimensional. Either may be a saddle. This method missed our own marks against measurements. In r²SCAN+rVV10, dimers' binding on metals had a median error of 47% (0.09 eV; always guessing the measured median gives 34%), too strong in 6 of 14, with the right sign in 10 of 11 changes over 0.1 eV. Lone atoms' binding, nearly all on metals, had a median error of 26% (0.53 eV; always guessing the measured median gives 15%), too strong in 21 of 26, with the right sign in 48 of 62 changes over 0.1 eV. Whether the flat cluster of six is the lower gave the observed wetting in 50 of 59 pairs, and wrongly said 'wets' in 9 and 'does not wet' in 0, while guessing that metals alone are wetted gets 50. No nitride, silica or passivated face was among these. The search can miss a form's lowest cluster, and the slab, its mesh or a sheet's cell can be too small. A search of twice the effort from another seed, on 25 random pairs whose surface mostly stays intact, ended over 0.1 eV lower for 8 of 129 structures and as much higher for 1 (by at most 1.2 eV, or 11% of that one's binding against free atoms). It found 6 forms that the first hadn't, and missed 3. With a denser mesh (and a metal one layer thicker) or a wider sheet, the binding per atom of 12 clusters of four against free atoms moved by at most 0.09 eV (2%). Heaped less flat moved by at most 0.11 eV (10% of its mean size), but for one case whose new search missed the lowest heap, by 2.0 eV."], "members": [{"member": "2 atoms", "r²SCAN+rVV10": 0.22, "RPBE": -0.06}, {"member": "3 atoms", "r²SCAN+rVV10": 0.15, "RPBE": -0.11}, {"member": "4 atoms", "r²SCAN+rVV10": 0.12, "RPBE": -0.14}, {"member": "5 atoms", "r²SCAN+rVV10": 0.1, "RPBE": -0.14}, {"member": "6 atoms", "r²SCAN+rVV10": 0.05, "RPBE": -0.17}], "agreement": {"margin": 0.04, "RPBE against r²SCAN+rVV10": {"on_each_member's_sign": {"agree": 0, "disagree": 5}, "on_each_pair's_order": {"agree": 5, "disagree": 0, "too_close_to_tell": 5}, "mean_difference": -0.252, "mean_absolute_difference_as_percent_of_the_mean_size": 196.9, "mean_absolute_difference_in_changes_between_members_as_percent_of_their_mean_size": 35.9}}}, {"quantity": "heaped less flat, for the whole cluster (positive if flat is lower), in eV", "methods_and_checks": ["Slab DFT in our DFT code, on the lowest flat and heaped clusters that a search with learned potentials and DFT found. Each semilocal method relaxed those, and any hybrid's or VASP's values are single points. A positive binding is a gain. One that breaks or much stretches a bond of the slab counts as reacted, and is used only where no other was found, or where most clusters react. A cluster is heaped if an atom sits on top of others, or stands over 1.2 Å above one and clearly further from the slab, so an upright one counts. Any other is called flat, and can be tilted, puckered or even three-dimensional. Either may be a saddle. This method missed our own marks against measurements. In r²SCAN+rVV10, dimers' binding on metals had a median error of 47% (0.09 eV; always guessing the measured median gives 34%), too strong in 6 of 14, with the right sign in 10 of 11 changes over 0.1 eV. Lone atoms' binding, nearly all on metals, had a median error of 26% (0.53 eV; always guessing the measured median gives 15%), too strong in 21 of 26, with the right sign in 48 of 62 changes over 0.1 eV. Whether the flat cluster of six is the lower gave the observed wetting in 50 of 59 pairs, and wrongly said 'wets' in 9 and 'does not wet' in 0, while guessing that metals alone are wetted gets 50. No nitride, silica or passivated face was among these. The search can miss a form's lowest cluster, and the slab, its mesh or a sheet's cell can be too small. A search of twice the effort from another seed, on 25 random pairs whose surface mostly stays intact, ended over 0.1 eV lower for 8 of 129 structures and as much higher for 1 (by at most 1.2 eV, or 11% of that one's binding against free atoms). It found 6 forms that the first hadn't, and missed 3. With a denser mesh (and a metal one layer thicker) or a wider sheet, the binding per atom of 12 clusters of four against free atoms moved by at most 0.09 eV (2%). Heaped less flat moved by at most 0.11 eV (10% of its mean size), but for one case whose new search missed the lowest heap, by 2.0 eV."], "members": [{"member": "5 atoms", "r²SCAN+rVV10": 1.05, "RPBE": 1.02}, {"member": "6 atoms", "r²SCAN+rVV10": 1.24, "RPBE": 1.17}], "agreement": {"margin": 0.05, "RPBE against r²SCAN+rVV10": {"on_each_member's_sign": {"agree": 2, "disagree": 0}, "on_each_pair's_order": {"agree": 1, "disagree": 0}, "mean_difference": -0.05, "mean_absolute_difference_as_percent_of_the_mean_size": 4.4, "mean_absolute_difference_in_changes_between_members_as_percent_of_their_mean_size": 21.1}}}]}